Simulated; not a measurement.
{"material": "amorphous Ge₃₈Se₆₂", "family": "chalcogenide glasses", "design": {"Ge": 38, "As": 0, "Sb": 0, "Si": 0, "Ga": 0, "chalcogens": {"Se": 100}}, "nominal_atomic_percent": {"Ge": 38, "Se": 62.0}, "method": "One small cell of this glass, which a learned potential quenched from the melt. r²SCAN-D3 in the DFT code relaxed the atoms without spin, in a cell whose volume the potential had set, and HSE06 was run on the result. A gap lies between a cell's highest filled and lowest empty levels at Γ. The gap without tail states leaves about four orbitals per hundred atoms out of each band. The formation energy is from the elements' crystals, with no correction. The quench is many orders of magnitude faster than any real melt's, and the glass has no hydrogen or pores, so a deposited film may be denser or lighter. This composition may crystallise or unmix when it is really melted. In tests r²SCAN-D3 lowered the potential's resting cells by 20 to 75 meV/atom, so the potential's structures are approximate.", "check_against_measurements": "None of these values has been checked against measurements.", "atoms_in_the_cell": {"Ge": 30, "Se": 49}, "shows_crystalline_order": false, "formation_energy_ev_per_atom": -0.177, "r2scan_gap_ev": 0.795, "r2scan_gap_without_tail_states_ev": 1.531, "hse06_gap_ev": 1.152, "hse06_gap_without_tail_states_ev": 1.999, "relaxation": {"converged": true, "steps": 19, "energy_change_ev": -3.525, "largest_force_left_ev_per_angstrom": 0.053}, "structure_from_the_learned_potential": {"cubic_cell_side_angstrom": 13.29, "positions_angstrom": {"Ge": [[0.742, 1.607, 8.088], [8.016, 9.87, 8.516], [8.516, 9.99, 12.216], [13.184, 4.988, 10.245], [2.533, 0.264, 0.24], [6.309, 2.406, 7.271], [11.992, 5.486, 3.568], [3.579, 4.298, 9.303], [9.831, 6.741, 3.692], [2.055, 10.573, 5.878], [5.183, 9.946, 5.792], [12.865, 8.725, 4.295], [0.812, 0.824, 10.774], [5.702, 7.287, 3.428], [5.507, 8.417, 13.049], [8.674, 7.716, 11.416], [10.236, 8.817, 5.994], [5.596, 1.56, 1.679], [13.162, 2.248, 4.562], [10.411, 2.188, 2.547], [11.895, 8.95, 12.164], [10.96, 2.655, 9.594], [7.277, 3.905, 9.906], [1.093, 10.104, 9.763], [5.9, 0.375, 5.009], [3.39, 7.211, 10.073], [1.488, 10.838, 12.18], [7.766, 4.443, 1.835], [10.911, 12.08, 11.046], [8.405, 1.849, 12.727]], "Se": [[4.958, 2.538, 5.351], [12.47, 2.647, 11.457], [7.978, 6.853, 2.071], [3.242, 8.53, 5.84], [7.043, 0.151, 2.963], [1.348, 11.612, 7.914], [6.728, 6.558, 12.179], [0.565, 6.928, 3.132], [5.069, 2.377, 9.376], [11.03, 4.915, 8.996], [7.332, 0.286, 6.897], [9.014, 6.801, 5.934], [4.69, 6.179, 8.362], [10.558, 9.136, 3.537], [10.59, 10.672, 0.001], [0.639, 10.808, 3.989], [7.898, 4.088, 7.533], [1.285, 7.783, 9.132], [1.504, 1.106, 5.819], [11.345, 0.766, 4.173], [5.7, 10.115, 8.113], [4.101, 7.901, 1.576], [2.726, 1.897, 11.862], [5.47, 3.955, 1.817], [0.241, 12.764, 13.14], [6.8, 10.29, 0.484], [3.621, 11.54, 13.036], [4.267, 9.133, 11.102], [10.752, 6.88, 12.301], [12.481, 8.345, 6.616], [3.342, 0.978, 2.345], [8.769, 1.736, 10.243], [9.947, 0.651, 0.751], [3.145, 5.283, 11.456], [8.381, 11.514, 10.361], [6.171, 1.035, 12.724], [11.86, 9.954, 9.931], [8.907, 4.125, 13.069], [11.627, 1.262, 7.835], [12.044, 3.888, 1.659], [4.054, 11.967, 5.089], [8.664, 7.638, 9.041], [0.725, 8.806, 13.21], [12.395, 4.269, 5.574], [0.76, 2.753, 2.396], [6.758, 9.437, 4.155], [9.346, 10.822, 6.806], [1.382, 4.064, 8.206], [8.797, 3.498, 3.744]]}}, "structure_relaxed_by_dft": {"cubic_cell_side_angstrom": 13.29, "positions_angstrom": {"Ge": [[0.663, 2.003, 8.417], [8.157, 9.559, 8.063], [8.198, 10.131, 11.784], [13.021, 4.931, 10.988], [2.461, 0.064, 0.269], [6.865, 2.347, 7.319], [12.3, 5.805, 3.747], [3.113, 3.919, 9.884], [9.893, 6.645, 3.098], [2.11, 11.228, 5.882], [5.136, 10.021, 5.555], [13.237, 8.898, 4.012], [0.898, 0.654, 10.603], [5.002, 7.349, 3.257], [5.297, 8.471, 12.772], [8.484, 7.775, 11.224], [10.435, 8.712, 5.482], [5.63, 1.246, 1.741], [0.162, 2.491, 4.753], [10.635, 2.437, 2.674], [11.557, 9.065, 12.162], [10.947, 2.572, 10.044], [6.497, 4.246, 9.779], [0.936, 10.042, 9.882], [6.555, 0.343, 5.115], [3.332, 7.049, 10.176], [1.203, 10.745, 12.344], [7.457, 4.446, 1.908], [10.669, 12.034, 10.222], [8.533, 1.847, 12.884]], "Se": [[5.549, 2.47, 5.342], [12.66, 2.403, 11.684], [7.23, 6.75, 2.167], [3.043, 8.959, 5.874], [7.266, 13.283, 2.887], [1.27, 11.649, 8.249], [6.547, 6.631, 11.849], [1.056, 6.999, 3.141], [5.529, 1.982, 9.186], [10.684, 4.856, 9.998], [8.334, 0.55, 6.682], [9.094, 6.84, 5.451], [4.441, 5.649, 8.561], [10.892, 9.129, 3.144], [10.223, 11.093, 12.698], [0.631, 11.093, 3.887], [7.96, 4.328, 7.773], [1.212, 7.715, 9.271], [1.66, 1.469, 6.249], [11.643, 1.002, 4.229], [5.981, 8.952, 7.532], [3.769, 7.858, 1.105], [2.802, 1.686, 11.87], [5.284, 3.58, 1.991], [0.2, 12.559, 0.314], [6.669, 10.315, 0.222], [3.416, 11.29, 12.88], [4.186, 9.201, 10.762], [10.277, 7.178, 12.689], [12.634, 8.272, 6.242], [3.44, 0.516, 2.41], [8.983, 1.315, 10.608], [10.201, 0.86, 0.973], [3.04, 5.464, 11.863], [8.108, 11.402, 9.718], [6.341, 0.907, 12.773], [11.75, 9.601, 9.832], [8.663, 4.176, 13.158], [11.597, 1.493, 8.055], [12.426, 4.049, 1.899], [4.681, 12.351, 5.856], [9.064, 7.518, 8.941], [0.223, 8.778, 0.093], [12.638, 4.471, 5.681], [1.079, 2.842, 2.518], [6.205, 9.562, 3.553], [9.527, 10.668, 6.481], [0.843, 4.458, 8.755], [8.882, 3.641, 3.714]]}}, "run_times": ["a learned potential's quench at 0.5 K/ps in LAMMPS, 4 melts to a run, 4 runs (400 atoms): 5,133 to 6,353 s each on 4 vCPUs (AMD EPYC).", "a learned potential's quench of 6 small cells in LAMMPS (79 atoms): 232 s on 4 vCPUs (AMD EPYC).", "r²SCAN-D3 relaxation, 6 runs (79 atoms): 91 to 579 s each on 16 vCPUs (AMD EPYC, Intel Xeon).", "r²SCAN-D3 single point, 6 runs (79 atoms): 8 to 23 s each on 16 vCPUs (AMD EPYC, Intel Xeon).", "HSE06 single point, 6 runs (79 atoms): 25 to 39 s each on 16 vCPUs (AMD EPYC, Intel Xeon)."]}